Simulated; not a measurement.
{"material": "Fm-3m TaN(100) on I222 Ag₂BaSnS₄(001)", "family": "metals on semiconductors and insulators", "design": {"substrate": "Ag2BaSnS4", "film": "TaN Fm-3m", "fit": 1}, "method": "One abrupt interface between two stoichiometric slabs in vacuum, at 0 K, with the film strained to the substrate. Indices are on the axes of each space group's standard setting. Each crystal was relaxed beforehand in r²SCAN+rVV10 in VASP. The learned potential PET-MAD ranked its faces and endings, and with D3 chose the arrangement, and but for magnetic metals and some other magnets set the film's thinning and inner displacements and each slab's far face, which DFT holds as they are. r²SCAN+rVV10 in our DFT code (PAW, 480 eV, dipole correction) relaxed up to 6 Å on each side of the interface, and the same atoms of each slab alone, for up to three pairs of endings. The values are those of the pair with the highest work of separation less the cost of its two cuts, which is the potential's less what the bare slabs gain in DFT. Band edges are those of the unstrained bulk crystals in HSE06, plus any spin–orbit shift from r²SCAN in VASP, lined up by the atoms' potentials in each slab's middle, and followed to the interface along any field there.", "check_against_measurements": {"summary": "The barriers were compared with published measurements on 249 pairs, whatever face was measured and with a pair's two barriers related by its measured gap, and were 0.45 eV off for electrons and 0.53 for holes (root mean square), with the largest misses on wide gaps. Their differences between two substrates under one metal beat predicting none, though for electrons only narrowly without the gaps of over 5 eV, but those between two metals on one substrate didn't: they were 0.44 eV off against 0.38, though 70% of those measured at 0.2 eV or more had the right sign. The works were compared with those of 62 pairs, mostly from liquid drops on ceramics or glass and then raised by 28% (the median by which the solid metals' calculated surface energies exceed their liquids' measured surface tensions), and were 0.76 J/m² too high on average, most of all on nitrides, SiC and diamond, and their differences were worse than predicting none (1.04 against 0.54 J/m²). The dipole is unchecked. Where two metals' barriers were calculated to differ by 0.65 eV or more, the measured difference was typically a third of that, so a ranking of metals is the calculation's, and may not hold in real contacts. The 25 electron barriers that were calculated at 0.6 eV or less, with 1.5 eV or more for holes, were 0.5 eV too low on average. About a fifth of the library was added after this comparison: most of its magnets, ordered alloys and semimetals, every crystal of over 24 atoms, and those with Pr, Nd or a noble gas. Eleven electron barriers with those metals, seven of them Cr's, were then 0.77 eV off, or 0.43 without Cr on BN, which was 2.2 eV too low. Three more were stopped unfinished.", "properties": {"electron barrier": {"bar": "missed, with an error in a change of substrate of 0.63 eV, against a bar of 0.40 and 1.31 for predicting no change", "least_change_taken_as_resolved": "0.65 eV"}, "hole barrier": {"bar": "missed, with an error in a change of substrate of 0.80 eV, against a bar of 0.40 and 1.71 for predicting no change", "least_change_taken_as_resolved": "0.8 eV"}}, "failed": {"a barrier's change between two metals on one substrate": "an error of 0.44 eV, against a bar of 0.40 and 0.38 for predicting no change", "work of separation": "an error in a change of 1.04 J/m², against a bar of 0.45 and 0.54 for predicting no change"}}, "known_limit": "Against measurements of liquid metals on crystals with a gap, this method's works of separation did worse than predicting no change. They are those of ideal, clean faces, and can be many times the measured ones, above all on diamond, SiC and nitrides.", "warnings": ["Nothing tests how far the two crystals would react in time, or whether this interface could be grown. Other faces, endings or oxygen contents can give very different values."], "caution": "Some of these results are doubtful; see the notes after them.", "substrate": {"formula": "Ag2BaSnS4", "space_group": "I222", "lattice_lengths_A": [6.845, 7.15, 8.089], "face": "(001)", "cells_in_the_ending": 1, "outer_planes_before_relaxing": "AgS₂, BaSn at 1.5 Å, AgS₂ at 3.0 Å", "on_the_relaxed_bare_face": "each element's outermost atom lies at a depth of 0.0 Å for S, 0.1 Å for Ag, 1.3 Å for Sn and 1.5 Å for Ba", "hse06_gap_eV": 1.32, "r2scan_rvv10_gap_without_spin_orbit_coupling_eV": 0.72, "spin_orbit_coupling_included": true, "bare_ionisation_energy_eV": 5.14, "bare_electron_affinity_eV": 3.82}, "film": {"formula": "TaN", "space_group": "Fm-3m", "lattice_lengths_A": [4.389, 4.389, 4.389], "face": "(100)", "cells_in_the_ending": 1, "outer_planes_before_relaxing": "TaN, TaN at 2.2 Å", "on_the_relaxed_bare_face": "each element's outermost atom lies at a depth of 0.0 Å for N and 0.5 Å for Ta", "note": "The lattice lengths are the unstrained crystal's, and the bare levels the strained film's.", "bare_work_function_eV": 3.18}, "fit": "5 cells of TaN(100) on 1 of Ag₂BaSnS₄(001), with [031] along [100], in 48.9 Å² and 108 atoms; the film is strained by +3.0% and −1.4% in the plane and +0.0% along its normal", "values": {"electron_barrier_eV": 0.33, "hole_barrier_eV": 0.99, "work_of_separation_J_per_m2": 1.18, "shortest_distance_across_A": 2.55, "interface_dipole_eV": -0.97}, "standard_errors": {}, "definitions": {"electron_barrier_eV": "The substrate's conduction edge less the Fermi level.", "hole_barrier_eV": "The Fermi level less the substrate's valence edge.", "work_of_separation_J_per_m2": "The energy to part the interface into two relaxed slabs, with the film still strained.", "shortest_distance_across_A": "The shortest distance between an atom of the substrate and one of the film.", "interface_dipole_eV": "How far joining raises the film's levels against the substrate's, from where a common vacuum level puts them."}, "search": ["the learned potential PET-MAD, with D3's dispersion, relaxed 32 placings, and has a work of separation of 0.93 J/m² for this one", "Ag₂BaSnS₄ ends, before relaxing and in one cell of its face, in AgS₂, BaSn at 1.5 Å, AgS₂ at 3.0 Å", "TaN ends, before relaxing and in one cell of its face, in TaN, TaN at 2.2 Å"], "other_endings": [], "bonding": "shortest distance across 2.55 Å (Ta–S, the film's atom first); contacts within 1.17 times their covalent radii and 0.7 Å of both atoms' shortest: Ta–S 6.1 per nm² at 2.55–2.69 Å, Ta–Ag 2.0 per nm² at 3.03 Å, Ta–Sn 2.0 per nm² at 3.13 Å", "structure": {"cell_A": [[6.845, 0.0, 0.0], [0.0, 7.15, 0.0], [0.0, 0.0, 50.4]], "symbols": "Ag S S Ba Sn S S Ag Ag S S Ba Sn S S Ag Ag S S Ba Sn S S Ag Ag S S Ba Sn S S Ag Ag S S Ba Sn S S Ag Ag S S Ba Sn S S Ag Ta N Ta N Ta N Ta N Ta N Ta N Ta N Ta N Ta N Ta N Ta N Ta N Ta N Ta N Ta N Ta N Ta N Ta N Ta N Ta N Ta N Ta N Ta N Ta N Ta N Ta N Ta N Ta N Ta N Ta N", "substrate_atoms": 48, "positions_from_the_learned_potential_A": [[6.84, 0.02, 6.96], [4.92, 1.41, 6.89], [1.91, 5.76, 6.89], [0.0, 3.58, 8.4], [3.42, 0.01, 8.13], [4.76, 5.75, 9.59], [2.08, 1.41, 9.6], [6.84, 0.01, 9.91], [3.42, 3.58, 10.72], [1.38, 4.99, 10.95], [5.46, 2.16, 10.95], [3.42, 0.0, 12.31], [0.0, 3.58, 12.31], [1.39, 2.18, 13.69], [5.45, 4.97, 13.69], [3.42, 3.58, 13.83], [0.0, 0.0, 14.83], [4.81, 1.39, 14.97], [2.03, 5.76, 14.97], [0.0, 3.58, 16.35], [3.42, 0.0, 16.35], [4.81, 5.76, 17.73], [2.03, 1.39, 17.73], [0.0, 0.0, 17.87], [3.42, 3.58, 18.87], [1.39, 4.97, 19.02], [5.45, 2.18, 19.02], [3.42, 0.0, 20.4], [0.0, 3.58, 20.4], [1.39, 2.18, 21.77], [5.45, 4.97, 21.77], [3.42, 3.58, 21.92], [0.0, 0.0, 22.92], [4.81, 1.39, 23.06], [2.03, 5.76, 23.06], [0.0, 3.58, 24.44], [3.42, 0.0, 24.44], [4.87, 5.71, 25.75], [1.97, 1.45, 25.72], [6.8, 0.07, 26.55], [3.41, 3.57, 26.8], [1.39, 4.83, 27.75], [5.51, 2.34, 27.55], [3.41, 0.05, 28.08], [6.78, 3.54, 29.37], [1.75, 1.57, 29.9], [5.12, 5.68, 29.85], [3.29, 3.77, 29.63], [1.96, 2.56, 43.16], [2.65, 4.72, 43.51], [2.64, 4.89, 41.24], [1.96, 2.75, 41.02], [1.95, 2.62, 38.83], [2.63, 4.74, 39.0], [2.71, 5.1, 36.82], [2.01, 3.0, 36.64], [1.91, 2.65, 34.48], [2.65, 4.97, 34.58], [2.7, 5.13, 32.45], [2.0, 2.99, 32.41], [3.33, 6.85, 43.16], [4.02, 1.86, 43.51], [4.01, 2.03, 41.24], [3.33, 7.04, 41.02], [3.32, 6.91, 38.83], [4.0, 1.88, 39.0], [4.04, 2.19, 36.82], [3.35, 0.09, 36.58], [3.34, 0.03, 34.35], [4.05, 2.24, 34.6], [4.03, 2.03, 32.44], [3.36, 7.14, 32.11], [6.07, 1.13, 43.16], [6.76, 3.29, 43.51], [6.75, 3.46, 41.24], [6.06, 1.32, 41.02], [6.06, 1.19, 38.83], [6.74, 3.31, 39.0], [6.76, 3.55, 36.83], [6.06, 1.43, 36.57], [6.1, 1.42, 34.34], [6.78, 3.53, 34.63], [6.72, 3.51, 32.4], [6.07, 1.34, 32.1], [0.59, 5.42, 43.16], [1.28, 0.43, 43.51], [1.28, 0.6, 41.24], [0.59, 5.61, 41.02], [0.58, 5.48, 38.83], [1.26, 0.45, 39.0], [1.31, 0.81, 36.79], [0.61, 5.76, 36.62], [0.54, 5.66, 34.38], [1.24, 0.55, 34.57], [1.33, 0.86, 32.25], [0.65, 5.73, 32.19], [4.7, 3.99, 43.16], [5.39, 6.15, 43.51], [5.38, 6.32, 41.24], [4.69, 4.18, 41.02], [4.69, 4.05, 38.83], [5.37, 6.17, 39.0], [5.37, 6.46, 36.82], [4.74, 4.33, 36.6], [4.79, 4.38, 34.41], [5.39, 6.51, 34.59], [5.39, 6.3, 32.24], [4.67, 4.16, 32.28]], "relaxed_positions_A": [[6.84, 0.02, 6.96], [4.92, 1.41, 6.89], [1.91, 5.76, 6.89], [0.0, 3.58, 8.4], [3.42, 0.01, 8.13], [4.76, 5.75, 9.59], [2.08, 1.41, 9.6], [6.84, 0.01, 9.91], [3.42, 3.58, 10.72], [1.38, 4.99, 10.95], [5.46, 2.16, 10.95], [3.42, 0.0, 12.31], [0.0, 3.58, 12.31], [1.39, 2.18, 13.69], [5.45, 4.97, 13.69], [3.42, 3.58, 13.83], [0.0, 0.0, 14.83], [4.81, 1.39, 14.97], [2.03, 5.76, 14.97], [0.0, 3.58, 16.35], [3.42, 0.0, 16.35], [4.81, 5.76, 17.73], [2.03, 1.39, 17.73], [0.0, 0.0, 17.87], [3.42, 3.58, 18.87], [1.39, 4.97, 19.02], [5.45, 2.18, 19.02], [3.42, 0.0, 20.4], [0.0, 3.58, 20.4], [1.39, 2.18, 21.77], [5.45, 4.97, 21.77], [3.42, 3.58, 21.92], [0.0, 0.0, 22.92], [4.81, 1.39, 23.06], [2.03, 5.76, 23.06], [0.0, 3.58, 24.44], [3.42, 0.0, 24.44], [4.88, 5.72, 25.72], [1.97, 1.42, 25.74], [6.68, 0.23, 26.2], [3.35, 3.43, 27.04], [1.43, 4.77, 27.89], [5.56, 2.39, 27.44], [3.45, -0.02, 28.1], [6.68, 3.57, 29.46], [2.52, 1.55, 30.33], [5.25, 5.68, 29.94], [3.26, 3.98, 29.81], [1.9, 2.22, 43.33], [2.58, 4.37, 43.68], [2.58, 4.54, 41.41], [1.89, 2.41, 41.18], [1.88, 2.27, 38.99], [2.56, 4.4, 39.16], [2.58, 4.85, 36.99], [1.88, 2.67, 36.83], [1.93, 2.33, 34.72], [2.61, 4.78, 34.69], [2.6, 4.82, 32.64], [1.88, 2.73, 32.69], [3.26, 6.51, 43.33], [3.95, 1.51, 43.68], [3.95, 1.68, 41.41], [3.26, 6.7, 41.18], [3.25, 6.56, 38.99], [3.93, 1.54, 39.16], [3.96, 1.94, 37.0], [3.34, -0.23, 36.77], [3.23, -0.1, 34.59], [4.04, 2.02, 34.74], [3.83, 1.68, 32.51], [3.32, 6.76, 32.42], [6.0, 0.79, 43.33], [6.69, 2.94, 43.68], [6.68, 3.11, 41.41], [6.0, 0.98, 41.18], [5.99, 0.84, 38.99], [6.67, 2.97, 39.16], [6.66, 3.41, 36.98], [6.03, 1.21, 36.76], [6.01, 1.11, 34.52], [6.81, 3.18, 34.78], [6.6, 3.33, 32.57], [5.99, 1.22, 32.28], [0.53, 5.08, 43.33], [1.21, 0.08, 43.68], [1.21, 0.25, 41.41], [0.52, 5.27, 41.18], [0.52, 5.13, 38.99], [1.19, 0.11, 39.16], [1.27, 0.49, 36.96], [0.56, 5.53, 36.74], [0.39, 5.33, 34.53], [1.12, 0.27, 34.75], [1.27, 0.58, 32.5], [0.63, 5.46, 32.3], [4.63, 3.65, 43.33], [5.32, 5.8, 43.68], [5.31, 5.97, 41.41], [4.63, 3.84, 41.18], [4.62, 3.7, 38.99], [5.3, 5.83, 39.16], [5.38, 6.21, 36.98], [4.59, 4.08, 36.77], [4.81, 4.06, 34.6], [5.22, 6.23, 34.7], [5.48, 6.15, 32.44], [4.56, 4.0, 32.46]], "largest_force_eV_per_A": 0.068}, "notes_on_the_results": {"warnings": ["The joined cell has rearranged, moving an atom of S in Ag₂BaSnS₄ by 1.4 Å, and another search could end elsewhere.", "The crystals have begun to react or mix, and the values include that. These atoms have lost at least half of their shortest bonds to their own crystal, and are bonded to the other: 1 S of Ag₂BaSnS₄ (from Sn to Ta)."]}, "run_times": ["structure search with the learned potential PET-MAD and D3 (108 atoms): 203 s on 16 vCPUs (AMD EPYC).", "r²SCAN+rVV10 potentials and edges of a bulk crystal in our DFT code (8 atoms): 7 s on 16 vCPUs (AMD EPYC).", "HSE06 band edges of a bulk crystal in our DFT code (8 atoms): 9 s on 16 vCPUs (AMD EPYC).", "r²SCAN+rVV10 relaxation of a slab in our DFT code, 4 runs (48 to 108 atoms): 18 to 1,152 s each on 16 vCPUs (AMD EPYC, Intel Xeon).", "r²SCAN+rVV10 single point of a slab in our DFT code, 3 runs (48 to 108 atoms): 59 to 353 s each on 16 vCPUs (AMD EPYC)."]}